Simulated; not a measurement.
{"formula": "RuPdAs6", "space_group": "C2/m", "property": "plasma frequency and Fermi velocity", "method": {"name": "r²SCAN", "program": "The DFT code and BoltzTraP2 26.3.1", "known_error": "In our tests on 28 metals, its plasma frequencies missed the measured ones by 13% in the median and were mostly too high, most of all in the magnets Fe and FeSn, at 1.7 and 2.6 times the measured."}, "notes": ["BoltzTraP2 interpolated the bands from 12455 irreducible k-points. The sums over the Fermi surface are at 300 K, without spin–orbit coupling. The plasma frequency is Drude's, unscreened. All electrons are taken to have one mean free path λ, which isn't calculated. Correlations that make electrons heavier are left out."], "caution": "Some of these results are doubtful; see the notes after them.", "values": {"plasma_frequency_eV": 0.66, "rms_fermi_velocity_1e5_m_per_s": 3.52, "resistivity_times_mean_free_path_1e-16_ohm_m2": 428, "lowest_plasma_frequency_eV": 0.59, "highest_plasma_frequency_eV": 0.71, "resistivity_times_mean_free_path_along_best_axis_1e-16_ohm_m2": 363, "resistivity_times_mean_free_path_along_worst_axis_1e-16_ohm_m2": 591}, "structure": {"cell": {"a": 12.101, "b": 8.556, "c": 8.555, "beta": 135.06}, "sites": [["Ru", "4e", 0.25, 0.25, 0], ["Pd", "4f", 0.25, 0.25, 0.5], ["As", "4i", 0.1441, 0, 0.5002], ["As", "4i", 0.1463, 0, 0.8044], ["As", "8j", 0.0051, 0.3495, 0.86], ["As", "8j", 0.1505, 0.3546, 0.6555]], "relaxed_in": "r²SCAN", "starting_structure": "a guess, made by putting other elements into another crystal's structure, and relaxing or resizing it with learned potentials"}, "ground_state": {"method": "r²SCAN", "program": "dft", "energy_above_hull_meV_per_atom": 0, "magnetic_order": "none"}, "notes_on_the_results": {"notes": ["The plasma frequency is 0.71 eV at 7° from a, 0.68 along b and 0.59 at 7° from the normal to the ab plane, with a root mean square of 0.66. On their own k-mesh, these sums have 0.027 states per eV and atom at the Fermi level.", "The resistivity times λ is 363 × 10⁻¹⁶ Ω m² at 4° from a, 390 along b and 591 at 4° from the normal to the ab plane, with a harmonic mean of 428.", "In this method it has few carriers, whose number rests on a slight overlap of the bands, so these figures are only rough.", "The remaining notes are on the crystal's structure and ground state.", "The ground state's bands, in r²SCAN, touch or overlap only slightly, and that functional can close a real gap."]}, "run_times": {"this_property": ["r²SCAN single point with band energies, 25 runs (16 atoms, 180 k-points): from 20 s (bands at 78 k-points) to 1.8 min (bands at 1,132 k-points) on 16 vCPUs, summing to 31 min.", "BoltzTraP2, band interpolation and Boltzmann transport, 4 runs (16 atoms, 3 bands): from 3 s (78 irreducible k-points) to 9 s (1,403 irreducible k-points) on 4 vCPUs (AMD EPYC), summing to 18 s.", "BoltzTraP2, band interpolation and Boltzmann transport, 2 runs (16 atoms, 3 bands): 39 s (4,242 irreducible k-points) and 7.2 min (12,455 irreducible k-points) on 32 vCPUs (Intel Xeon).", "Together these used 13 vCPU-hours."]}}